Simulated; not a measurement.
{"series": "OH replaced by Br, on GaN(10-10), with one OH on each top Ga and one H on each top N", "what_changes": "the coverage", "about": "These values are gathered from the members' own records, and the series may have further members that aren't given here. A pair of members is compared in the methods that have both. The methods disagree on it if two put it in opposite orders, each by more than any stated margin, and it's otherwise too close to tell if one is within that margin. Signs are counted likewise. A percentage is null where the mean size is within the margin. Agreement between methods doesn't show that they're right.", "quantities": [{"quantity": "the mean energy of OH(surface) + HBr(g) → Br(surface) + H₂O(g), in eV", "methods_and_checks": ["r²SCAN+rVV10, on the lowest structures that a search on learned potentials and DFT's relaxations found. A mean or a change counts from the starting surface. RPBE, rev-vdW-DF2 and HSE06 are single points on the r²SCAN+rVV10 structures and lattice, and of those only rev-vdW-DF2 has dispersion. The cell keeps the untreated lattice, so a modified layer can be strained. Energies have no zero-point, thermal or spin–orbit terms, and none is a barrier. These values haven't been checked against measurements."], "members": [{"member": "1.0 per nm², or 1/6 for each (1×1) cell of the unreconstructed face", "note": "The added atoms lie on the surface, and break none of its back bonds.", "r²SCAN+rVV10": -0.69, "RPBE": -0.53, "rev-vdW-DF2": -0.65, "HSE06": -0.64}, {"member": "2.0 per nm², or 1/3 for each (1×1) cell of the unreconstructed face", "note": "The added atoms lie on the surface, and break none of its back bonds.", "r²SCAN+rVV10": -0.66, "RPBE": -0.5, "rev-vdW-DF2": -0.62, "HSE06": -0.61}, {"member": "4.1 per nm², or 2/3 for each (1×1) cell of the unreconstructed face", "note": "The added atoms lie on the surface, and break none of its back bonds.", "r²SCAN+rVV10": -0.55, "RPBE": -0.39, "rev-vdW-DF2": -0.51, "HSE06": -0.51}, {"member": "6.1 per nm², or 1 for each (1×1) cell of the unreconstructed face", "note": "The added atoms lie on the surface, and break none of its back bonds.", "r²SCAN+rVV10": -0.41, "RPBE": -0.25, "rev-vdW-DF2": -0.38, "HSE06": -0.37}], "agreement": {"margin": 0.03, "all methods": {"on_each_member's_sign": {"agree": 4, "disagree": 0}, "on_each_pair's_order": {"agree": 5, "disagree": 0, "too_close_to_tell": 1}}, "RPBE against r²SCAN+rVV10": {"on_each_member's_sign": {"agree": 4, "disagree": 0}, "on_each_pair's_order": {"agree": 5, "disagree": 0, "too_close_to_tell": 1}, "mean_difference": 0.16, "mean_absolute_difference_as_percent_of_the_mean_size": 27.7, "mean_absolute_difference_in_changes_between_members_as_percent_of_their_mean_size": 0.0}, "rev-vdW-DF2 against r²SCAN+rVV10": {"on_each_member's_sign": {"agree": 4, "disagree": 0}, "on_each_pair's_order": {"agree": 5, "disagree": 0, "too_close_to_tell": 1}, "mean_difference": 0.0375, "mean_absolute_difference_as_percent_of_the_mean_size": 6.5, "mean_absolute_difference_in_changes_between_members_as_percent_of_their_mean_size": 3.2}, "HSE06 against r²SCAN+rVV10": {"on_each_member's_sign": {"agree": 4, "disagree": 0}, "on_each_pair's_order": {"agree": 5, "disagree": 0, "too_close_to_tell": 1}, "mean_difference": 0.045, "mean_absolute_difference_as_percent_of_the_mean_size": 7.8, "mean_absolute_difference_in_changes_between_members_as_percent_of_their_mean_size": 4.2}}}, {"quantity": "the rise of the vacuum level over the slab's inside, in eV", "methods_and_checks": ["r²SCAN+rVV10, on the lowest structures that a search on learned potentials and DFT's relaxations found. A mean or a change counts from the starting surface. RPBE, rev-vdW-DF2 and HSE06 are single points on the r²SCAN+rVV10 structures and lattice, and of those only rev-vdW-DF2 has dispersion. The cell keeps the untreated lattice, so a modified layer can be strained. Energies have no zero-point, thermal or spin–orbit terms, and none is a barrier. These values haven't been checked against measurements."], "members": [{"member": "1.0 per nm², or 1/6 for each (1×1) cell of the unreconstructed face", "r²SCAN+rVV10": 0.27, "RPBE": 0.27, "rev-vdW-DF2": 0.26, "HSE06": 0.27}, {"member": "2.0 per nm², or 1/3 for each (1×1) cell of the unreconstructed face", "r²SCAN+rVV10": 0.49, "RPBE": 0.47, "rev-vdW-DF2": 0.45, "HSE06": 0.49}, {"member": "4.1 per nm², or 2/3 for each (1×1) cell of the unreconstructed face", "r²SCAN+rVV10": 0.8, "RPBE": 0.75, "rev-vdW-DF2": 0.73, "HSE06": 0.78}, {"member": "6.1 per nm², or 1 for each (1×1) cell of the unreconstructed face", "r²SCAN+rVV10": 1.07, "RPBE": 1.01, "rev-vdW-DF2": 0.97, "HSE06": 1.05}], "agreement": {"margin": 0.03, "all methods": {"on_each_member's_sign": {"agree": 4, "disagree": 0}, "on_each_pair's_order": {"agree": 6, "disagree": 0}}, "RPBE against r²SCAN+rVV10": {"on_each_member's_sign": {"agree": 4, "disagree": 0}, "on_each_pair's_order": {"agree": 6, "disagree": 0}, "mean_difference": -0.0325, "mean_absolute_difference_as_percent_of_the_mean_size": 4.9, "mean_absolute_difference_in_changes_between_members_as_percent_of_their_mean_size": 7.7}, "rev-vdW-DF2 against r²SCAN+rVV10": {"on_each_member's_sign": {"agree": 4, "disagree": 0}, "on_each_pair's_order": {"agree": 6, "disagree": 0}, "mean_difference": -0.055, "mean_absolute_difference_as_percent_of_the_mean_size": 8.4, "mean_absolute_difference_in_changes_between_members_as_percent_of_their_mean_size": 11.1}, "HSE06 against r²SCAN+rVV10": {"on_each_member's_sign": {"agree": 4, "disagree": 0}, "on_each_pair's_order": {"agree": 6, "disagree": 0}, "mean_difference": -0.01, "mean_absolute_difference_as_percent_of_the_mean_size": 1.5, "mean_absolute_difference_in_changes_between_members_as_percent_of_their_mean_size": 3.0}}}, {"quantity": "the energy to take off GaBr₃(g), in eV", "methods_and_checks": ["r²SCAN+rVV10. Each value is one local removal from the lowest structure that a search found, with ligands from within 5 Å. What stays behind was only relaxed, so a value is an upper bound, and can jump by several eV between members with the atom that was within reach and how well its hole heals. All the methods share those structures, so their agreement doesn't make such a jump a trend in etching. None has been checked against a measurement. RPBE, rev-vdW-DF2 and HSE06 are single points on the r²SCAN+rVV10 structures and lattice, and of those only rev-vdW-DF2 has dispersion. The cell keeps the untreated lattice, so a modified layer can be strained. Energies have no zero-point, thermal or spin–orbit terms, and none is a barrier."], "members": [{"member": "4.1 per nm², or 2/3 for each (1×1) cell of the unreconstructed face", "note": "Bonds cut: 3 Ga–N and 2 Ga–Br. It had 1 of its 3 ligands, and took 2 from other atoms.", "r²SCAN+rVV10": 6.55, "RPBE": 4.06, "rev-vdW-DF2": 5.95, "HSE06": 5.49}, {"member": "6.1 per nm², or 1 for each (1×1) cell of the unreconstructed face", "note": "Bonds cut: 3 Ga–N and 2 Ga–Br. It had 1 of its 3 ligands, and took 2 from other atoms.", "r²SCAN+rVV10": 4.97, "RPBE": 2.36, "rev-vdW-DF2": 4.37, "HSE06": 3.94}], "agreement": {"margin": 0.03, "all methods": {"on_each_member's_sign": {"agree": 2, "disagree": 0}, "on_each_pair's_order": {"agree": 1, "disagree": 0}}, "RPBE against r²SCAN+rVV10": {"on_each_member's_sign": {"agree": 2, "disagree": 0}, "on_each_pair's_order": {"agree": 1, "disagree": 0}, "mean_difference": -2.55, "mean_absolute_difference_as_percent_of_the_mean_size": 44.3, "mean_absolute_difference_in_changes_between_members_as_percent_of_their_mean_size": 7.6}, "rev-vdW-DF2 against r²SCAN+rVV10": {"on_each_member's_sign": {"agree": 2, "disagree": 0}, "on_each_pair's_order": {"agree": 1, "disagree": 0}, "mean_difference": -0.6, "mean_absolute_difference_as_percent_of_the_mean_size": 10.4, "mean_absolute_difference_in_changes_between_members_as_percent_of_their_mean_size": 0.0}, "HSE06 against r²SCAN+rVV10": {"on_each_member's_sign": {"agree": 2, "disagree": 0}, "on_each_pair's_order": {"agree": 1, "disagree": 0}, "mean_difference": -1.04, "mean_absolute_difference_as_percent_of_the_mean_size": 18.1, "mean_absolute_difference_in_changes_between_members_as_percent_of_their_mean_size": 1.9}}}]}